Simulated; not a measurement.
{"material": "amorphous Si₅₇Sc₂₃Y₂₀ oxynitride with 29% N", "family": "silicate, aluminate and oxynitride glasses", "design": {"Al": 0, "Mg": 0, "Sr": 0, "La": 0, "Y": 20, "Sc": 23, "Ta": 0, "Ti": 0, "nitrogen": 29}, "nominal_atomic_percent": {"Si": 22.27, "Sc": 8.99, "Y": 7.82, "O": 43.25, "N": 17.67}, "method": "One small cell of this glass, which a learned potential quenched from the melt. r²SCAN in the DFT code relaxed the atoms without spin, in a cell whose volume the potential had set, and HSE06 was run on the result. A gap lies between a cell's highest filled and lowest empty levels at Γ, so tail and defect states count. The formation energy is from the elements' crystals and O₂ and N₂ molecules, with no correction. The quench is many orders of magnitude faster than any real melt's, and the glass has no hydrogen or pores, so a deposited film may be denser or lighter. This composition may crystallise, unmix or lose nitrogen when it is really melted.", "check_against_measurements": "None of these values has been checked against measurements.", "atoms_in_the_cell": {"N": 15, "O": 35, "Sc": 7, "Si": 19, "Y": 6}, "shows_crystalline_order": false, "formation_energy_ev_per_atom": -2.636, "r2scan_gap_ev": 2.66, "hse06_gap_ev": 3.762, "relaxation": {"converged": true, "steps": 7, "energy_change_ev": -0.141, "largest_force_left_ev_per_angstrom": 0.06}, "structure_from_the_learned_potential": {"cubic_cell_side_angstrom": 10.13, "positions_angstrom": {"N": [[9.06, 9.805, 2.537], [6.695, 0.997, 2.487], [9.41, 2.402, 1.586], [1.465, 0.654, 0.645], [0.179, 9.96, 5.066], [7.517, 9.52, 4.772], [6.001, 9.823, 7.152], [4.223, 6.247, 3.805], [8.074, 5.942, 8.631], [5.302, 3.303, 1.508], [7.215, 3.431, 9.467], [1.355, 7.38, 6.74], [5.006, 7.57, 5.769], [8.763, 2.049, 4.129], [9.436, 7.481, 3.95]], "O": [[9.257, 1.145, 9.215], [1.321, 1.457, 3.157], [8.198, 1.198, 6.817], [1.194, 0.147, 8.208], [5.908, 7.483, 8.464], [10.03, 4.479, 9.756], [1.936, 2.812, 8.351], [5.659, 1.098, 9.97], [3.597, 8.401, 7.838], [2.724, 8.262, 1.387], [1.771, 4.681, 6.092], [3.342, 3.243, 4.639], [4.32, 3.481, 9.187], [9.008, 3.583, 7.536], [2.904, 5.601, 0.923], [3.992, 0.954, 1.692], [3.279, 5.622, 7.987], [8.5, 5.485, 2.443], [6.89, 6.372, 4.26], [2.875, 8.803, 4.269], [1.74, 7.05, 9.312], [7.426, 7.613, 0.528], [5.863, 2.363, 6.958], [5.224, 8.908, 3.291], [0.571, 6.588, 1.437], [5.691, 4.724, 5.818], [9.866, 8.78, 9.985], [9.056, 5.146, 5.112], [1.238, 4.482, 3.587], [5.754, 5.574, 0.037], [5.256, 0.881, 4.812], [1.812, 3.274, 1.203], [8.513, 8.707, 7.191], [0.95, 2.339, 5.522], [3.62, 1.059, 6.996]], "Sc": [[0.779, 6.229, 5.129], [0.203, 2.045, 7.616], [7.232, 1.528, 8.728], [9.046, 7.909, 1.588], [2.615, 9.9, 2.406], [2.123, 4.43, 9.492], [10.04, 4.501, 1.735]], "Si": [[4.244, 7.914, 4.191], [0.325, 0.105, 9.644], [8.424, 6.108, 3.934], [6.816, 6.645, 9.526], [5.694, 3.942, 10.105], [1.804, 3.639, 4.881], [0.893, 1.941, 1.574], [2.576, 7.055, 7.862], [5.142, 0.998, 6.434], [7.65, 9.806, 6.447], [6.222, 10.109, 3.807], [5.478, 1.614, 1.435], [5.202, 8.28, 7.3], [8.437, 1.336, 2.564], [2.024, 6.959, 0.833], [9.113, 9.15, 4.13], [8.553, 4.369, 8.942], [5.485, 6.08, 4.979], [0.141, 1.371, 4.414]], "Y": [[3.664, 4.371, 2.625], [3.964, 3.802, 6.907], [7.715, 3.318, 5.74], [2.029, 9.536, 6.242], [3.324, 1.336, 9.392], [9.682, 7.408, 8.277]]}}, "structure_relaxed_by_dft": {"cubic_cell_side_angstrom": 10.13, "positions_angstrom": {"N": [[9.109, 9.846, 2.558], [6.702, 0.989, 2.495], [9.394, 2.418, 1.594], [1.468, 0.673, 0.637], [0.188, 9.99, 5.086], [7.53, 9.512, 4.77], [6.008, 9.825, 7.167], [4.244, 6.251, 3.794], [8.051, 5.901, 8.621], [5.336, 3.288, 1.509], [7.219, 3.394, 9.449], [1.36, 7.363, 6.749], [4.989, 7.581, 5.771], [8.771, 2.087, 4.134], [9.466, 7.492, 3.949]], "O": [[9.297, 1.161, 9.197], [1.307, 1.476, 3.152], [8.181, 1.188, 6.82], [1.223, 0.129, 8.214], [5.913, 7.458, 8.442], [10.037, 4.488, 9.723], [1.924, 2.802, 8.343], [5.667, 1.097, 9.976], [3.599, 8.386, 7.846], [2.684, 8.26, 1.422], [1.84, 4.703, 6.064], [3.342, 3.245, 4.581], [4.321, 3.437, 9.181], [9.049, 3.551, 7.525], [2.866, 5.613, 0.922], [3.994, 0.948, 1.691], [3.266, 5.606, 8.043], [8.489, 5.451, 2.521], [6.904, 6.437, 4.295], [2.872, 8.808, 4.256], [1.718, 7.091, 9.319], [7.447, 7.586, 0.502], [5.837, 2.374, 6.925], [5.235, 8.893, 3.286], [0.519, 6.612, 1.414], [5.692, 4.738, 5.817], [9.86, 8.798, 9.988], [9.063, 5.199, 5.174], [1.208, 4.513, 3.592], [5.748, 5.542, 0.021], [5.265, 0.857, 4.818], [1.809, 3.281, 1.206], [8.508, 8.691, 7.182], [0.952, 2.376, 5.521], [3.617, 1.02, 6.973]], "Sc": [[0.784, 6.214, 5.123], [0.209, 2.004, 7.592], [7.246, 1.507, 8.752], [9.033, 7.957, 1.587], [2.599, 9.912, 2.4], [2.087, 4.401, 9.517], [9.988, 4.508, 1.742]], "Si": [[4.244, 7.919, 4.182], [0.344, 0.104, 9.633], [8.431, 6.145, 3.981], [6.803, 6.615, 9.516], [5.7, 3.915, 10.101], [1.814, 3.657, 4.848], [0.875, 1.958, 1.565], [2.57, 7.046, 7.891], [5.147, 0.989, 6.433], [7.647, 9.796, 6.448], [6.231, 10.089, 3.805], [5.487, 1.599, 1.439], [5.205, 8.281, 7.302], [8.439, 1.356, 2.582], [1.987, 6.967, 0.838], [9.135, 9.155, 4.138], [8.553, 4.343, 8.913], [5.491, 6.106, 4.986], [0.149, 1.399, 4.417]], "Y": [[3.677, 4.39, 2.588], [3.962, 3.836, 6.901], [7.712, 3.313, 5.746], [2.019, 9.495, 6.232], [3.321, 1.295, 9.363], [9.653, 7.394, 8.303]]}}, "run_times": ["a learned potential's quench at 7 K/ps in LAMMPS, 4 melts to a run, 4 runs (399 to 402 atoms): 3,826 to 3,979 s each on 4 vCPUs (AMD EPYC).", "a learned potential's quench of 6 small cells in LAMMPS (79 atoms): 297 s on 4 vCPUs (AMD EPYC).", "r²SCAN relaxation, 6 runs (79 to 82 atoms): 45 to 120 s each on 16 vCPUs (Intel Xeon).", "r²SCAN single point, 6 runs (79 to 82 atoms): 9 to 14 s each on 16 vCPUs (AMD EPYC, Intel Xeon).", "HSE06 single point, 6 runs (79 to 82 atoms): 20 to 33 s each on 16 vCPUs (Intel Xeon)."]}